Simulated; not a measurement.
{"reaction": "AlH(CH3)Cl + BH3 → AlH2Cl + BH2CH3", "what": "Exchange of ligands in the gas: CH3 on Al changes places with H on the B of BH3.", "about": "One reaction of two uncharged molecules in the gas. The first is a precursor for atomic layer or chemical vapour deposition, a fragment of one or the product of its earlier exchanges, and the other a co-reactant, etchant, by-product or radical that it may meet. Such reactions run where doses overlap, and are only analogues of those on a surface. The reaction was listed by rule, so the same pair may react faster in another way, and its molecules may never have been made. Each is taken as a monomer, though some, such as BH3 and many of Al's, dimerise. Formulas show which atoms are joined, and no multiple bonds.", "method": {"program": "PySCF 2.15.1, in Gaussian basis sets with density fitting. Elements beyond Kr have scalar-relativistic core potentials, and lighter ones no relativity.", "search": "The learned potential OrbMol-v2 searched each molecule's shapes, conformers and spins. It sought the path from random guesses with the bonds half made, and by drawing the free molecules together, and followed each saddle down on both sides. Isomers of one complex are taken to interconvert freely.", "structures": "The lowest few forms of each molecule and the lowest path's saddles were relaxed in ωB97X-D3(BJ), in def2-TZVP with def2-SVP on C and H. So were that path's intermediates, and the reactants' complex and the deepest one where the potential binds them by over 34 kJ/mol, in one whole spin. That functional also gave the harmonic vibrations (by finite differences), the dipoles, the Mayer bond orders and the Hirshfeld charges, whose free atoms are spherical, spin-restricted Hartree–Fock ones.", "energies": "Single points on those structures in def2-TZVPD, with no counterpoise correction. ωB97M-V is the main method, and each molecule has the spin that is lowest in it. Open shells are unrestricted, and so is a singlet saddle, pair's complex or molecule with a partly filled d shell, where ωB97X-D3(BJ) finds that lower. Those states were tested for stability only in that functional, from which the others start. The d⁰ molecules of Cr, Ru and Os were tested too, unless a doubt says otherwise, but are taken as open shells only where all four functionals prefer that by 8 kJ/mol or more, since exact exchange favours it. Other singlet molecules are restricted and untested. r²SCAN has no exact exchange, and usually puts barriers too low. Spin–orbit coupling is left out, but for the levels of free O, OH and halogen atoms, which are from separate first-order PBE0 runs in our DFT code.", "CCSD(T)": "On restricted Hartree–Fock orbitals with a frozen core, in def2-TZVPP, plus MP2's change on going to def2-QZVPP. It isn't extrapolated to a complete basis. Transition metals' outer s and p shells, and the d shells of Ga to Br and In to I, are correlated in these valence bases with no counterpoise correction, which overbinds their saddles and complexes (by up to 26 kJ/mol, or 39%, in a few tests in MP2).", "thermal_terms": "Ideal gases at 1 bar, of rigid rotors with unscaled harmonic vibrations, each in one conformer. The entropy of modes under about 100 cm⁻¹ is damped by Grimme's formula. All the methods share these terms.", "rates": "Transition-state theory from the free reactants over each saddle, with Eckart's tunnelling. That is in series with their meeting, as hard spheres 5 Å across, and with the products' parting, by detailed balance with such a meeting (or for a single product, with its falling apart at kT/h). They're forward rates, in the limit of high pressure, with any complex in a steady state. An error of 10 kJ/mol changes one eightfold at 300 °C. The shared entropies' error can be tenfold too, and isn't in the spread."}, "known_errors": ["Against measurements on small molecules, ωB97M-V missed three of our five marks. Its reaction enthalpies are off by 7 kJ/mol on average (8%) in 27 cases with no transition metal, which passed, and by 20 (24%) in 14 with one, which missed. Its 16 rates of abstraction are off threefold on average, which passed. Its 12 other rates are off twentyfold, and their changes between like cases by 106%, which missed. The worst are its only two of transition metals: Ti(NMe2)4 with NH3 is ten million times too slow, for no known reason, and Fe(CO)4 with H2, which changes spin, 20,000 times too fast. Its 20 activation energies are off by 7 kJ/mol (42%), which missed. In that order CCSD(T), which lacks that Ti case, is off by 6%, 16%, elevenfold, eightfold and 21%. Four more cases have no calculated rate. Nearly all the rates are of silanes and germanes, and none is of Mo, W, Ru, Rh or Ir, nor of an exchange between centres, a silylation, an addition to an oxo or a transfer of O.", "In 47 random cases with a rate, most of them small, a separate search from other random starts gave one over ten times higher in 1 (2%), by 300,000 times, and over ten times lower in 2.", "DFT refines only the potential's lowest saddle for a stage, unless that fails. "], "molecules": {"AlH(CH3)Cl": {"spin": "singlet", "reacting_bonds": ["Al–C 1.94 Å, order 1.10"], "charges_e": ["Al +0.55"], "dipole_D": 1.95, "symmetry_number": 1}, "BH3": {"spin": "singlet", "reacting_bonds": ["B–H 1.20 Å, order 0.98"], "charges_e": ["B +0.18"], "dipole_D": 0.0, "symmetry_number": 6}, "AlH2Cl": {"spin": "singlet", "reacting_bonds": ["Al–H 1.57 Å, order 0.95"], "charges_e": ["Al +0.52"], "dipole_D": 1.3, "symmetry_number": 2}, "BH2CH3": {"spin": "singlet", "reacting_bonds": ["B–C 1.56 Å, order 1.16"], "charges_e": ["B +0.18"], "dipole_D": 0.71, "symmetry_number": 1}}, "reaction_enthalpy_at_298_K_kJ_mol": {"ωB97M-V": -6.5, "PW6B95-D3(BJ)": -7.8, "PBE0-D3(BJ)": -8.8, "r²SCAN-D4": -7.5, "CCSD(T)": -4.3, "range": "4.5 kJ/mol, of values near zero", "signs": "agree"}, "of_which_zero_point_kJ_mol": 1.3, "reaction_entropy_at_298_K_J_mol_K": 4.4, "ωB97M-V_reaction_free_energy_at_1_bar_kJ_mol": {"100 °C": -8.4, "200 °C": -9.2, "300 °C": -10.0, "400 °C": -10.9}, "paths": [{"whole_spin": "singlet", "tries": 64, "path": "The lowest found. A lower one may exist.", "stages": [{"no_barrier": "On the potential the free reactants can fall together into the products' complex with no barrier. ωB97X-D3(BJ) single points at 24 places on that approach, from +1 to -143 kJ/mol over those molecules in their lowest spins, show none over 4 kJ/mol, though one between two of them wouldn't show, and that functional and basis tend to bind more than ωB97M-V does."}], "lowest_complexes_found": [{"what": "the reactants' complex", "enthalpy_over_the_free_reactants_at_298_K_kJ_mol": {"ωB97M-V": -158.6, "PW6B95-D3(BJ)": -170.2, "PBE0-D3(BJ)": -178.2, "r²SCAN-D4": -179.0, "range": "20.4 kJ/mol, 12% of their mean size", "signs": "agree"}, "entropy_at_298_K_J_mol_K": -147.4, "parting": ["Al–C 1.93 Å, order 1.17", "B–H 1.28 Å, order 0.53"], "forming": ["Al–H 1.75 Å, order 0.42", "B–C 3.50 Å, order 0.00"], "other_bonds_between_the_two": ["Al–B 2.15 Å, order 0.39", "H–B 1.28 Å, order 0.53"], "charge_on_the_first_reactants_atoms_e": 0.18}]}], "rates": {"no_saddle": "The methods enter only by the reaction's free energy, so their agreement says nothing of the rate's error.", "°C": [100, 200, 300, 400], "log10_rate_constant_cm3_per_molecule_and_s": {"ωB97M-V": [-9.2, -9.2, -9.2, -9.1], "PW6B95-D3(BJ)": [-9.2, -9.2, -9.1, -9.1], "PBE0-D3(BJ)": [-9.2, -9.2, -9.1, -9.1], "r²SCAN-D4": [-9.2, -9.2, -9.1, -9.1], "CCSD(T)": [-9.3, -9.2, -9.2, -9.2], "range": [0.1, 0.0, 0.1, 0.1]}, "ωB97M-V_log10_chance_per_collision": [0.0, -0.1, -0.1, -0.1], "ωB97M-V_limited_at_300_°C_by": "the reactants' meeting, so this is only a ceiling, and the need to line up can make the real rate far lower"}, "doubts": ["Some of these results are doubtful; see the notes after them."], "notes_on_the_results": {"doubts": ["At 100 °C and 1 bar a complex's free energy in ωB97M-V is 95 kJ/mol under both the free reactants' and the products'. So once collisions have cooled it the pair can be held there, and the products may come far more slowly than this rate, which counts only free reactants."]}, "run_times": ["search over shapes, conformers and spins, with the learned potential OrbMol-v2, 4 runs (4 to 7 atoms): 12 to 19 s each on 4 vCPUs (AMD EPYC, Intel Xeon).", "ωB97X-D3(BJ) relaxations and vibrations, and single points in four functionals, in PySCF, 4 runs (4 to 7 atoms): 14 to 70 s each on 4 vCPUs (AMD EPYC, Intel Xeon).", "search for a reaction's path, with the learned potential OrbMol-v2 (11 atoms): 167 s on 16 vCPUs (Intel Xeon).", "ωB97X-D3(BJ) single points along a path, in PySCF (11 atoms): 90 s on 8 vCPUs (AMD EPYC).", "ωB97X-D3(BJ) relaxation of a complex, its vibrations, and single points in four functionals, in PySCF (11 atoms): 166 s on 8 vCPUs (AMD EPYC).", "CCSD(T) in a triple-zeta basis, and MP2 in that and a quadruple-zeta one, in PySCF, 4 runs (4 to 7 atoms): 5 to 56 s each on 4 vCPUs (AMD EPYC)."]}